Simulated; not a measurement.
{"reaction": "HfH3F + BH3 → HfH4 + BH2F", "what": "Exchange of ligands in the gas: F on Hf changes places with H on the B of BH3.", "about": "One reaction of two uncharged molecules in the gas. The first is a precursor for atomic layer or chemical vapour deposition, a fragment of one or the product of its earlier exchanges, and the other a co-reactant, etchant, by-product or radical that it may meet. Such reactions run where doses overlap, and are only analogues of those on a surface. The reaction was listed by rule, so the same pair may react faster in another way, and its molecules may never have been made. Each is taken as a monomer, though some, such as BH3 and many of Al's, dimerise. Formulas show which atoms are joined, and no multiple bonds.", "method": {"program": "PySCF 2.15.1, in Gaussian basis sets with density fitting. Elements beyond Kr have scalar-relativistic core potentials, and lighter ones no relativity.", "search": "The learned potential OrbMol-v2 searched each molecule's shapes, conformers and spins. It sought the path from random guesses with the bonds half made, and by drawing the free molecules together, and followed each saddle down on both sides. Isomers of one complex are taken to interconvert freely.", "structures": "The lowest few forms of each molecule and the lowest path's saddles were relaxed in ωB97X-D3(BJ), in def2-TZVP with def2-SVP on C and H. So were that path's intermediates, and the reactants' complex and the deepest one where the potential binds them by over 34 kJ/mol, in one whole spin. That functional also gave the harmonic vibrations (by finite differences), the dipoles, the Mayer bond orders and the Hirshfeld charges, whose free atoms are spherical, spin-restricted Hartree–Fock ones.", "energies": "Single points on those structures in def2-TZVPD, with no counterpoise correction. ωB97M-V is the main method, and each molecule has the spin that is lowest in it. Open shells are unrestricted, and so is a singlet saddle, pair's complex or molecule with a partly filled d shell, where ωB97X-D3(BJ) finds that lower. Those states were tested for stability only in that functional, from which the others start. The d⁰ molecules of Cr, Ru and Os were tested too, unless a doubt says otherwise, but are taken as open shells only where all four functionals prefer that by 8 kJ/mol or more, since exact exchange favours it. Other singlet molecules are restricted and untested. r²SCAN has no exact exchange, and usually puts barriers too low. Spin–orbit coupling is left out, but for the levels of free O, OH and halogen atoms, which are from separate first-order PBE0 runs in our DFT code.", "CCSD(T)": "On restricted Hartree–Fock orbitals with a frozen core, in def2-TZVPP, plus MP2's change on going to def2-QZVPP. It isn't extrapolated to a complete basis. Transition metals' outer s and p shells, and the d shells of Ga to Br and In to I, are correlated in these valence bases with no counterpoise correction, which overbinds their saddles and complexes (by up to 26 kJ/mol, or 39%, in a few tests in MP2).", "thermal_terms": "Ideal gases at 1 bar, of rigid rotors with unscaled harmonic vibrations, each in one conformer. The entropy of modes under about 100 cm⁻¹ is damped by Grimme's formula. All the methods share these terms.", "rates": "Transition-state theory from the free reactants over each saddle, with Eckart's tunnelling. That is in series with their meeting, as hard spheres 5 Å across, and with the products' parting, by detailed balance with such a meeting (or for a single product, with its falling apart at kT/h). They're forward rates, in the limit of high pressure, with any complex in a steady state. An error of 10 kJ/mol changes one eightfold at 300 °C. The shared entropies' error can be tenfold too, and isn't in the spread."}, "known_errors": ["Against measurements on small molecules, ωB97M-V missed three of our five marks. Its reaction enthalpies are off by 7 kJ/mol on average (8%) in 27 cases with no transition metal, which passed, and by 20 (24%) in 14 with one, which missed. Its 16 rates of abstraction are off threefold on average, which passed. Its 12 other rates are off twentyfold, and their changes between like cases by 106%, which missed. The worst are its only two of transition metals: Ti(NMe2)4 with NH3 is ten million times too slow, for no known reason, and Fe(CO)4 with H2, which changes spin, 20,000 times too fast. Its 20 activation energies are off by 7 kJ/mol (42%), which missed. In that order CCSD(T), which lacks that Ti case, is off by 6%, 16%, elevenfold, eightfold and 21%. Four more cases have no calculated rate. Nearly all the rates are of silanes and germanes, and none is of Mo, W, Ru, Rh or Ir, nor of an exchange between centres, a silylation, an addition to an oxo or a transfer of O.", "In 47 random cases with a rate, most of them small, a separate search from other random starts gave one over ten times higher in 1 (2%), by 300,000 times, and over ten times lower in 2.", "DFT refines only the potential's lowest saddle for a stage, unless that fails. "], "molecules": {"HfH3F": {"spin": "singlet", "reacting_bonds": ["Hf–F 1.89 Å, order 1.04"], "charges_e": ["Hf +0.81"], "dipole_D": 0.53, "symmetry_number": 3}, "BH3": {"spin": "singlet", "reacting_bonds": ["B–H 1.20 Å, order 0.98"], "charges_e": ["B +0.18"], "dipole_D": 0.0, "symmetry_number": 6}, "HfH4": {"spin": "singlet", "reacting_bonds": ["Hf–H 1.85 Å, order 0.96"], "charges_e": ["Hf +0.76"], "dipole_D": 0.01, "symmetry_number": 12}, "BH2F": {"spin": "singlet", "reacting_bonds": ["B–F 1.32 Å, order 1.21"], "charges_e": ["B +0.26"], "dipole_D": 0.79, "symmetry_number": 2}}, "reaction_enthalpy_at_298_K_kJ_mol": {"ωB97M-V": 103.2, "PW6B95-D3(BJ)": 100.1, "PBE0-D3(BJ)": 101.5, "r²SCAN-D4": 108.7, "CCSD(T)": 109.3, "range": "9.2 kJ/mol, 9% of their mean size", "signs": "agree"}, "of_which_zero_point_kJ_mol": -1.5, "reaction_entropy_at_298_K_J_mol_K": 0.0, "ωB97M-V_reaction_free_energy_at_1_bar_kJ_mol": {"100 °C": 103.3, "200 °C": 103.4, "300 °C": 103.6, "400 °C": 103.8}, "paths": [{"whole_spin": "singlet", "tries": 64, "path": "The lowest found. A lower one may exist.", "stages": [{"no_barrier": "On the potential the free reactants can fall together into the products' complex with no barrier. ωB97X-D3(BJ) single points at 20 places on that approach, from +1 to -79 kJ/mol over those molecules in their lowest spins, show none over 4 kJ/mol, though one between two of them wouldn't show, and that functional and basis tend to bind more than ωB97M-V does."}], "lowest_complexes_found": [{"what": "the reactants' complex", "enthalpy_over_the_free_reactants_at_298_K_kJ_mol": {"ωB97M-V": -227.5, "PW6B95-D3(BJ)": -242.7, "PBE0-D3(BJ)": -248.3, "r²SCAN-D4": -247.3, "range": "20.8 kJ/mol, 9% of their mean size", "signs": "agree"}, "entropy_at_298_K_J_mol_K": -141.0, "parting": ["Hf–F 1.90 Å, order 1.04", "B–H 1.26 Å, order 0.68"], "forming": ["Hf–H 2.12 Å, order 0.29", "B–F 3.61 Å, order 0.00"], "other_bonds_between_the_two": ["Hf–B 2.29 Å, order 0.52", "Hf–H 2.12 Å, order 0.29", "H–B 1.25 Å, order 0.67"], "charge_on_the_first_reactants_atoms_e": 0.14}]}], "rates": {"no_saddle": "The methods enter only by the reaction's free energy, so their agreement says nothing of the rate's error.", "°C": [100, 200, 300, 400], "log10_rate_constant_cm3_per_molecule_and_s": {"ωB97M-V": [-23.8, -20.7, -18.7, -17.3], "PW6B95-D3(BJ)": [-23.4, -20.4, -18.4, -17.1], "PBE0-D3(BJ)": [-23.6, -20.6, -18.6, -17.2], "r²SCAN-D4": [-24.6, -21.3, -19.2, -17.7], "CCSD(T)": [-24.7, -21.4, -19.3, -17.8], "range": [1.3, 1.0, 0.9, 0.7]}, "ωB97M-V_log10_chance_per_collision": [-14.6, -11.6, -9.6, -8.2], "ωB97M-V_limited_at_300_°C_by": "the products' parting, so this is only a ceiling, and the need to line up can make the real rate far lower"}, "doubts": ["Some of these results are doubtful; see the notes after them."], "notes_on_the_results": {"doubts": ["At 100 °C and 1 bar a complex's free energy in ωB97M-V is 175 kJ/mol under both the free reactants' and the products'. So once collisions have cooled it the pair can be held there, and the products may come far more slowly than this rate, which counts only free reactants."]}, "run_times": ["search over shapes, conformers and spins, with the learned potential OrbMol-v2, 4 runs (4 to 5 atoms): 12 to 16 s each on 4 vCPUs (AMD EPYC, Intel Xeon).", "ωB97X-D3(BJ) relaxations and vibrations, and single points in four functionals, in PySCF, 4 runs (4 to 5 atoms): 14 to 121 s each on 4 vCPUs (AMD EPYC, Intel Xeon).", "search for a reaction's path, with the learned potential OrbMol-v2 (9 atoms): 159 s on 16 vCPUs (AMD EPYC).", "ωB97X-D3(BJ) single points along a path, in PySCF (9 atoms): 153 s on 4 vCPUs (Intel Xeon).", "ωB97X-D3(BJ) relaxation of a complex, its vibrations, and single points in four functionals, in PySCF (9 atoms): 268 s on 4 vCPUs (Intel Xeon).", "CCSD(T) in a triple-zeta basis, and MP2 in that and a quadruple-zeta one, in PySCF, 4 runs (4 to 5 atoms): 5 to 110 s each on 4 vCPUs (AMD EPYC, Intel Xeon)."]}